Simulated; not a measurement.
{"material": "P3₂21 SiO₂(10-10) on P6₃mc GaN(10-10)", "family": "junctions of semiconductors and insulators", "design": {"substrate": "GaN", "film": "SiO2", "fit": 1}, "method": "One abrupt interface between two stoichiometric slabs in vacuum, at 0 K, with the film strained to the substrate. Indices are on the axes of each space group's standard setting. Each crystal was relaxed beforehand in r²SCAN+rVV10 in VASP. The learned potential PET-MAD ranked its faces and endings, and with D3 chose the arrangement, and but for magnetic metals and some other magnets set the film's thinning and inner displacements and each slab's far face, which DFT holds as they are. r²SCAN+rVV10 in our DFT code (PAW, 480 eV, dipole correction) relaxed up to 6 Å on each side of the interface, and the same atoms of each slab alone, for up to three pairs of endings. The values are those of the pair with the highest work of separation less the cost of its two cuts, which is the potential's less what the bare slabs gain in DFT. That pair's bare film is then compared, by its shape, with a table, made once beforehand, of the substrates that this library's calculations relaxed for the same cut of its face. Here the most like of them lies clearly above the lowest in a cell that tiles this one, of those with no more paired anions. So the film is also started from that lowest slab, strained to fit, and relaxed and run in the same way as the search's. It ends 1.29 J/m² lower, so the work of separation, the film's bare levels and the dipole are that film's. The field that carries the film's band edges to the interface in the joined cell is still fitted with the search's own film. Band edges are those of the unstrained bulk crystals in HSE06, plus any spin–orbit shift, lined up by the atoms' potentials in each slab's middle, and followed to the interface along any field there. The spin–orbit shifts of GaN are from r²SCAN in VASP.", "check_against_measurements": {"summary": "The valence offsets were compared with published measurements on 103 pairs, whatever face was measured, and the conduction offsets on 40, many of them derived from measured gaps. They were 0.91 and 0.93 eV off (root mean square). Half of the valence offsets were within 0.38 eV, but 19 missed by over 1 eV, and the worst by 3.9 eV. Sorted afterwards, those with a face that is said to be made neutral by a partly filled plane, or with a warning of a field, did no better than predicting no change, and those with a gap of over 6 eV were about 1.2 eV off. The work and the dipole are unchecked. About a fifth of the library was added after this comparison: most of its magnets, ordered alloys and semimetals, every crystal of over 24 atoms, and those with Pr, Nd or a noble gas.", "properties": {"valence offset": {"bar": "missed, with a mean error in a change of 0.92 eV, against a bar of 0.35 and 1.76 for predicting no change", "least_change_taken_as_resolved": "0.95 eV"}, "conduction offset": {"bar": "missed, with a mean error in a change of 0.70 eV, against a bar of 0.35 and 1.42 for predicting no change", "least_change_taken_as_resolved": "0.95 eV"}}}, "warnings": ["Nothing tests how far the two crystals would react in time, or whether this interface could be grown. Other faces, endings or oxygen contents can give very different values."], "caution": "Some of these results are doubtful; see the notes after them.", "substrate": {"formula": "GaN", "space_group": "P6_3mc", "lattice_lengths_A": [3.182, 3.182, 5.183], "face": "(10-10)", "cells_in_the_ending": 1, "outer_planes_before_relaxing": "GaN, GaN at 0.9 Å, GaN at 2.8 Å", "on_the_relaxed_bare_face": "each element's outermost atom lies at a depth of 0.0 Å for N and 0.2 Å for Ga", "hse06_gap_eV": 3.2, "r2scan_rvv10_gap_without_spin_orbit_coupling_eV": 2.32, "spin_orbit_coupling_included": true, "bare_ionisation_energy_eV": 6.54, "bare_electron_affinity_eV": 3.34}, "film": {"formula": "SiO2", "space_group": "P3_221", "lattice_lengths_A": [4.874, 4.874, 5.383], "face": "(10-10)", "cells_in_the_ending": 1, "outer_planes_before_relaxing": "O, Si at 0.6 Å, O at 1.1 Å, O at 1.7 Å", "on_the_relaxed_bare_face": "each element's outermost atom lies at a depth of 0.0 Å for O and 0.8 Å for Si", "note": "The lattice lengths are the unstrained crystal's, and the bare levels the strained film's.", "hse06_gap_eV": 7.86, "r2scan_rvv10_gap_without_spin_orbit_coupling_eV": 6.59, "spin_orbit_coupling_included": false, "bare_ionisation_energy_eV": 9.58, "bare_electron_affinity_eV": 1.72}, "fit": "2 cells of SiO₂(10-10) on 3 of GaN(10-10), with [0001] along [0001], in 49.5 Å² and 174 atoms; the film is strained by −2.1% and −3.7% in the plane and +1.8% along its normal", "values": {"valence_offset_eV": -1.56, "conduction_offset_eV": 3.1, "work_of_separation_J_per_m2": 1.55, "shortest_distance_across_A": 1.78, "interface_dipole_eV": 1.48, "alignment": "straddling (type I), with the lower conduction edge in GaN and the higher valence edge in GaN"}, "standard_errors": {}, "definitions": {"valence_offset_eV": "The film's valence edge less the substrate's.", "conduction_offset_eV": "The film's conduction edge less the substrate's.", "work_of_separation_J_per_m2": "The energy to part the interface into two relaxed slabs, with the film still strained.", "shortest_distance_across_A": "The shortest distance between an atom of the substrate and one of the film.", "interface_dipole_eV": "How far joining raises the film's levels against the substrate's, from where a common vacuum level puts them."}, "search": ["the learned potential PET-MAD, with D3's dispersion, relaxed 32 placings of 2 pairs of endings, and has a work of separation of 2.76 J/m² for this one, against its own bare slabs", "GaN ends, before relaxing and in one cell of its face, in GaN, GaN at 0.9 Å, GaN at 2.8 Å", "SiO₂ ends, before relaxing and in one cell of its face, in O, Si at 0.6 Å, O at 1.1 Å, O at 1.7 Å", "SiO₂ is chiral, and the search may have laid it in either hand"], "other_endings": ["with SiO₂ ending in O, SiO at 0.7 Å, SiO at 1.2 Å, O at 1.9 Å, the search's own cells rank 0.40 J/m² behind in the same DFT, and that pair was taken no further"], "bonding": "shortest distance across 1.78 Å (Si–N, the film's atom first); contacts within 1.17 times their covalent radii and 0.7 Å of both atoms' shortest: Si–N 4.0 per nm² at 1.78–1.80 Å, O–Ga 4.0 per nm² at 1.85–1.86 Å", "structure": {"cell_A": [[0.0, 5.183, 0.0], [-9.547, 0.0, 0.0], [0.0, 0.0, 53.76]], "symbols": "Ga N Ga N Ga N Ga N Ga N Ga N Ga N Ga N Ga N Ga N Ga N Ga N Ga N Ga N Ga N Ga N Ga N Ga N Ga N Ga N Ga N Ga N Ga N Ga N Ga N Ga N Ga N Ga N Ga N Ga N Ga N Ga N Ga N Ga N Ga N Ga N Ga N Ga N Ga N Ga N Ga N Ga N O O Si Si O O O Si O O O Si Si O O O Si O O O Si Si O O O Si O O O Si Si O O O Si O O O Si Si O O O Si O O O Si Si O O O Si O O O Si Si O O O Si O O O Si Si O O O Si O O O Si Si O O O Si O O O Si Si O O O Si O", "substrate_atoms": 84, "positions_from_the_learned_potential_A": [[-3.18, 5.01, 7.47], [-3.18, 3.22, 7.21], [-4.77, 2.61, 8.01], [-4.77, 0.66, 8.08], [-4.77, 5.16, 9.98], [-4.77, 3.22, 9.93], [-6.36, 2.61, 10.84], [-6.37, 0.65, 10.85], [-3.18, 5.18, 12.69], [-3.18, 3.23, 12.69], [-4.77, 2.59, 13.61], [-4.77, 0.64, 13.61], [-4.77, 5.18, 15.44], [-4.77, 3.23, 15.44], [-6.36, 2.59, 16.36], [-6.36, 0.64, 16.36], [-3.18, 5.18, 18.2], [-3.18, 3.23, 18.2], [-4.77, 2.59, 19.12], [-4.77, 0.64, 19.12], [-4.75, 0.01, 20.97], [-4.74, 3.24, 20.96], [-6.33, 2.6, 21.84], [-6.36, 0.65, 21.83], [-3.21, 0.01, 23.85], [-3.12, 3.24, 23.74], [-4.73, 2.61, 24.67], [-4.92, 0.65, 24.69], [-0.0, 5.01, 7.47], [-9.55, 3.22, 7.21], [-1.59, 2.61, 8.01], [-1.59, 0.66, 8.08], [-1.59, 5.16, 9.98], [-1.59, 3.22, 9.93], [-3.18, 2.61, 10.84], [-3.18, 0.65, 10.85], [-0.0, 5.18, 12.69], [-0.0, 3.23, 12.69], [-1.59, 2.59, 13.61], [-1.59, 0.64, 13.61], [-1.59, 5.18, 15.44], [-1.59, 3.23, 15.44], [-3.18, 2.59, 16.36], [-3.18, 0.64, 16.36], [-0.0, 5.18, 18.2], [-0.0, 3.23, 18.2], [-1.59, 2.59, 19.12], [-1.59, 0.64, 19.12], [-1.62, 0.0, 20.96], [-1.61, 3.24, 20.93], [-3.16, 2.6, 21.9], [-3.18, 0.64, 21.97], [-9.54, 0.02, 23.71], [-9.54, 3.26, 23.57], [-1.5, 2.68, 24.66], [-1.62, 0.73, 24.84], [-6.37, 5.01, 7.47], [-6.36, 3.22, 7.21], [-7.95, 2.61, 8.01], [-7.96, 0.66, 8.08], [-7.96, 5.16, 9.98], [-7.96, 3.22, 9.93], [-9.55, 2.61, 10.84], [-0.0, 0.65, 10.85], [-6.36, 5.18, 12.69], [-6.36, 3.23, 12.69], [-7.96, 2.59, 13.61], [-7.96, 0.64, 13.61], [-7.96, 5.18, 15.44], [-7.96, 3.23, 15.44], [-9.55, 2.59, 16.36], [-9.55, 0.64, 16.36], [-6.36, 5.18, 18.2], [-6.36, 3.23, 18.2], [-7.96, 2.59, 19.12], [-7.96, 0.64, 19.12], [-7.97, 0.01, 20.95], [-7.93, 3.24, 20.94], [-0.01, 2.59, 21.78], [-0.04, 0.65, 21.85], [-6.45, 0.02, 23.67], [-6.33, 3.26, 23.72], [-7.97, 2.5, 24.31], [-7.99, 0.69, 24.5], [-8.98, 5.08, 46.4], [-0.65, 2.49, 46.55], [-1.61, 2.71, 45.29], [-9.13, 1.36, 45.99], [-3.09, 2.17, 45.38], [-1.69, 4.12, 44.52], [-0.66, 1.44, 44.45], [-0.97, 0.03, 43.59], [-9.25, 4.41, 43.0], [-1.79, 0.66, 42.34], [-2.54, 3.12, 41.85], [-8.81, 3.68, 41.63], [-1.66, 1.9, 41.29], [-0.16, 2.43, 41.08], [-8.86, 4.81, 40.5], [-2.21, 1.36, 39.88], [-7.93, 0.19, 39.3], [-2.21, 4.2, 38.73], [-8.86, 0.74, 38.11], [-0.15, 3.14, 37.54], [-1.66, 3.66, 37.32], [-8.82, 1.9, 36.99], [-2.54, 2.43, 36.78], [-1.7, 4.81, 36.2], [-9.37, 1.36, 35.59], [-0.77, 0.19, 35.01], [-9.37, 4.2, 34.44], [-1.7, 0.74, 33.82], [-2.54, 3.14, 33.24], [-8.82, 3.66, 33.03], [-1.66, 1.9, 32.7], [-0.16, 2.43, 32.49], [-8.86, 4.81, 31.91], [-2.22, 1.41, 31.29], [-8.04, 0.28, 30.66], [-2.26, 4.27, 30.16], [-9.05, 1.02, 29.63], [-0.32, 3.27, 28.7], [-1.85, 3.77, 28.69], [-9.05, 1.93, 28.3], [-2.7, 2.48, 28.29], [-2.15, 5.0, 27.67], [-0.03, 1.07, 27.03], [-1.13, 0.04, 26.41], [-0.75, 3.7, 26.03], [-4.21, 5.08, 46.4], [-5.42, 2.49, 46.55], [-6.39, 2.71, 45.29], [-4.36, 1.36, 45.99], [-7.86, 2.17, 45.38], [-6.47, 4.12, 44.52], [-5.43, 1.44, 44.45], [-5.75, 0.03, 43.59], [-4.48, 4.41, 43.0], [-6.57, 0.66, 42.34], [-7.32, 3.12, 41.85], [-4.03, 3.68, 41.63], [-6.43, 1.9, 41.29], [-4.93, 2.43, 41.08], [-4.08, 4.81, 40.5], [-6.99, 1.36, 39.88], [-3.16, 0.19, 39.3], [-6.98, 4.2, 38.73], [-4.09, 0.74, 38.11], [-4.93, 3.14, 37.54], [-6.43, 3.66, 37.32], [-4.04, 1.9, 36.99], [-7.32, 2.43, 36.78], [-6.47, 4.81, 36.2], [-4.6, 1.36, 35.59], [-5.54, 0.19, 35.01], [-4.59, 4.2, 34.44], [-6.47, 0.74, 33.82], [-7.31, 3.14, 33.24], [-4.04, 3.66, 33.03], [-6.43, 1.9, 32.7], [-4.93, 2.43, 32.49], [-4.08, 4.81, 31.91], [-6.99, 1.34, 31.29], [-3.2, 0.26, 30.74], [-7.23, 4.39, 29.75], [-4.24, 0.86, 29.69], [-5.2, 3.12, 28.8], [-6.65, 3.71, 28.4], [-4.18, 1.92, 28.48], [-7.57, 2.47, 27.91], [-6.5, 4.73, 27.12], [-4.5, 1.13, 27.14], [-5.11, 5.09, 26.32], [-4.37, 3.67, 26.13]], "relaxed_positions_A": [[-3.18, 5.01, 7.47], [-3.18, 3.22, 7.21], [-4.77, 2.61, 8.01], [-4.77, 0.66, 8.08], [-4.77, 5.16, 9.98], [-4.77, 3.22, 9.93], [-6.36, 2.61, 10.84], [-6.37, 0.65, 10.85], [-3.18, 5.18, 12.69], [-3.18, 3.23, 12.69], [-4.77, 2.59, 13.61], [-4.77, 0.64, 13.61], [-4.77, 5.18, 15.44], [-4.77, 3.23, 15.44], [-6.36, 2.59, 16.36], [-6.36, 0.64, 16.36], [-3.18, 5.18, 18.2], [-3.18, 3.23, 18.2], [-4.77, 2.59, 19.12], [-4.77, 0.64, 19.12], [-4.75, 0.01, 20.97], [-4.75, 3.23, 20.96], [-6.34, 2.59, 21.85], [-6.35, 0.65, 21.83], [-3.21, 0.01, 23.85], [-3.12, 3.24, 23.74], [-4.74, 2.61, 24.67], [-4.91, 0.65, 24.69], [-0.0, 5.01, 7.47], [-9.55, 3.22, 7.21], [-1.59, 2.61, 8.01], [-1.59, 0.66, 8.08], [-1.59, 5.16, 9.98], [-1.59, 3.22, 9.93], [-3.18, 2.61, 10.84], [-3.18, 0.65, 10.85], [0.0, 5.18, 12.69], [0.0, 3.23, 12.69], [-1.59, 2.59, 13.61], [-1.59, 0.64, 13.61], [-1.59, 5.18, 15.44], [-1.59, 3.23, 15.44], [-3.18, 2.59, 16.36], [-3.18, 0.64, 16.36], [0.0, 5.18, 18.2], [0.0, 3.23, 18.2], [-1.59, 2.59, 19.12], [-1.59, 0.64, 19.12], [-1.62, 0.0, 20.96], [-1.61, 3.24, 20.93], [-3.16, 2.6, 21.9], [-3.18, 0.64, 21.97], [-9.55, 0.02, 23.71], [-9.54, 3.26, 23.57], [-1.49, 2.68, 24.66], [-1.62, 0.73, 24.83], [-6.37, 5.01, 7.47], [-6.36, 3.22, 7.21], [-7.95, 2.61, 8.01], [-7.96, 0.66, 8.08], [-7.96, 5.16, 9.98], [-7.96, 3.22, 9.93], [-9.55, 2.61, 10.84], [-0.0, 0.65, 10.85], [-6.36, 5.18, 12.69], [-6.36, 3.23, 12.69], [-7.96, 2.59, 13.61], [-7.96, 0.64, 13.61], [-7.96, 5.18, 15.44], [-7.96, 3.23, 15.44], [-9.55, 2.59, 16.36], [-9.55, 0.64, 16.36], [-6.36, 5.18, 18.2], [-6.36, 3.23, 18.2], [-7.96, 2.59, 19.12], [-7.96, 0.64, 19.12], [-7.97, 0.01, 20.95], [-7.93, 3.24, 20.94], [-0.01, 2.59, 21.79], [-0.04, 0.64, 21.84], [-6.45, 0.02, 23.67], [-6.33, 3.26, 23.72], [-7.97, 2.5, 24.34], [-7.99, 0.69, 24.49], [-8.98, 5.08, 46.4], [-0.65, 2.49, 46.55], [-1.61, 2.7, 45.28], [-9.13, 1.36, 45.99], [-3.09, 2.17, 45.38], [-1.69, 4.12, 44.52], [-0.66, 1.43, 44.44], [-0.97, 0.03, 43.59], [-9.25, 4.41, 42.99], [-1.79, 0.66, 42.34], [-2.54, 3.12, 41.85], [-8.81, 3.68, 41.62], [-1.66, 1.9, 41.29], [-0.16, 2.42, 41.07], [-8.86, 4.81, 40.49], [-2.21, 1.36, 39.88], [-7.93, 0.19, 39.3], [-2.21, 4.2, 38.73], [-8.86, 0.74, 38.11], [-0.15, 3.13, 37.54], [-1.66, 3.65, 37.32], [-8.82, 1.9, 36.99], [-2.54, 2.42, 36.78], [-1.7, 4.81, 36.2], [-9.37, 1.36, 35.58], [-0.77, 0.19, 35.01], [-9.37, 4.2, 34.43], [-1.7, 0.74, 33.82], [-2.54, 3.13, 33.24], [-8.82, 3.65, 33.03], [-1.66, 1.9, 32.7], [-0.16, 2.42, 32.48], [-8.86, 4.81, 31.9], [-2.22, 1.4, 31.28], [-8.04, 0.28, 30.66], [-2.26, 4.27, 30.15], [-9.05, 1.02, 29.63], [-0.31, 3.28, 28.69], [-1.85, 3.77, 28.69], [-9.05, 1.93, 28.3], [-2.69, 2.48, 28.28], [-2.15, 5.0, 27.66], [-0.03, 1.07, 27.03], [-1.13, 0.04, 26.4], [-0.75, 3.69, 26.02], [-4.21, 5.08, 46.4], [-5.42, 2.49, 46.55], [-6.39, 2.7, 45.28], [-4.36, 1.36, 45.99], [-7.86, 2.17, 45.38], [-6.47, 4.12, 44.52], [-5.43, 1.43, 44.44], [-5.75, 0.03, 43.59], [-4.48, 4.41, 42.99], [-6.57, 0.66, 42.34], [-7.32, 3.12, 41.85], [-4.03, 3.68, 41.62], [-6.43, 1.9, 41.29], [-4.93, 2.42, 41.07], [-4.08, 4.81, 40.49], [-6.99, 1.36, 39.88], [-3.16, 0.19, 39.3], [-6.98, 4.2, 38.73], [-4.09, 0.74, 38.11], [-4.93, 3.13, 37.54], [-6.43, 3.65, 37.32], [-4.05, 1.9, 36.99], [-7.32, 2.42, 36.78], [-6.47, 4.81, 36.2], [-4.6, 1.36, 35.58], [-5.55, 0.19, 35.01], [-4.6, 4.2, 34.43], [-6.47, 0.74, 33.82], [-7.31, 3.13, 33.24], [-4.04, 3.65, 33.03], [-6.43, 1.9, 32.7], [-4.93, 2.42, 32.48], [-4.08, 4.81, 31.9], [-6.99, 1.34, 31.29], [-3.2, 0.25, 30.74], [-7.23, 4.39, 29.75], [-4.24, 0.86, 29.69], [-5.19, 3.13, 28.81], [-6.65, 3.71, 28.4], [-4.18, 1.92, 28.48], [-7.56, 2.46, 27.92], [-6.51, 4.73, 27.12], [-4.51, 1.13, 27.14], [-5.11, 5.09, 26.31], [-4.38, 3.67, 26.14]], "largest_force_eV_per_A": 0.019}, "notes_on_the_results": {"warnings": ["Alone, the slab of SiO₂ has rearranged, moving an atom of Si by 1.8 Å. Its bare levels are that slab's, and the work is measured against it.", "The joined cell is the search's own, and wasn't started again from the lower bare film, so it may not be the lowest. A lower one would have a higher work, and could have another line-up and dipole.", "The comparison with measurements had each search's own bare slabs and joined cell, so it doesn't test a work that is found this way."]}, "run_times": ["structure search with the learned potential PET-MAD and D3 (174 atoms): 574 s on 16 vCPUs (Intel Xeon).", "r²SCAN+rVV10 potentials and edges of a bulk crystal in our DFT code, 2 runs (4 to 9 atoms): 6 to 8 s each on 16 vCPUs (AMD EPYC, Intel Xeon).", "HSE06 band edges of a bulk crystal in our DFT code, 2 runs (4 to 9 atoms): 9 to 16 s each on 16 vCPUs (AMD EPYC, Intel Xeon).", "r²SCAN+rVV10 relaxation of a slab in our DFT code, 5 runs (84 to 174 atoms): 50 to 268 s each on 16 vCPUs (AMD EPYC).", "r²SCAN+rVV10 single point of a slab in our DFT code, 5 runs (84 to 174 atoms): 20 to 114 s each on 16 vCPUs (AMD EPYC, Intel Xeon).", "r²SCAN+rVV10 relaxation of the film that starts from the table's slab in our DFT code (90 atoms): 290 s on 16 vCPUs (Intel Xeon).", "r²SCAN+rVV10 single point of the film that starts from the table's slab in our DFT code (90 atoms): 40 s on 16 vCPUs (Intel Xeon).", "HSE06 band edges of GaN, at listed points and over the zone, in our DFT code (4 atoms): 8 s on 16 vCPUs (AMD EPYC).", "HSE06 band edges of SiO₂, at listed points and over the zone, in our DFT code (9 atoms): 8 s on 16 vCPUs (AMD EPYC)."]}